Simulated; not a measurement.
{"series": "Selective deposition: Si₂Cl₆ [hexachlorodisilane] on a layer of each inhibitor on bare TiN(100)", "what_changes": "the inhibitor", "about": "These values are gathered from the members' own records, and the series may have further members that aren't given here. A pair of members is compared in the methods that have both. The methods disagree on it if two put it in opposite orders, each by more than any stated margin, and it's otherwise too close to tell if one is within that margin. Signs are counted likewise. A percentage is null where the mean size is within the margin. Agreement between methods doesn't show that they're right.", "quantities": [{"quantity": "the whole precursor's adsorption energy on the full layer, in eV", "methods_and_checks": ["Plane-wave PAW DFT on slabs in the DFT code. Learned potentials proposed the structures, r²SCAN+rVV10 converged them, and any other method is a single point on those. Energies have no zero-point terms. Each member has the fastest of its searched reactions, by transition-state theory at 250 °C and 10 Pa, so the sort can change along the series. A product can fall back until its by-product leaves, or until a further step uses it up, which is assumed to take a second. An H atom that splits off an arriving molecule on a metal is assumed not to return. The layer is one packing in a small periodic cell, on an ideal slab, and a missing molecule repeats in every cell. A real layer has a range of gaps, and boundaries and dirt, and can spread aside to make room. A co-reactant can also change it, as by hydrolysing a silane's remaining ligands. So these numbers don't say whether a real film grows. No barrier in a layer has been checked against a measurement. Forty cases on layers were searched again, from another seed and with twice the effort. In r²SCAN+rVV10, 76 bound states moved by 0.06 eV on average (5% of the binding), and three were lower by 0.2 to 0.9 eV. 126 reactions' tops moved by 0.15 eV (13% of their mean distance from the gas's level): 12 were lower by 0.2 to 1.3 eV, and 14 higher by 0.2 to 1.0. So the fastest rate at 250 °C moved over a hundredfold on 17 of 75 faces. Both searches share their potentials and their rules for sites, and can miss the same path. These are calculated steps on ideal slabs, and no forecast of whether or where a film grows, even where the methods agree. A rule that we built on such steps called 22 of 50 published cases of selective deposition rightly (44%), where always saying “no selectivity” gets 25."], "members": [{"member": "BuSH [butanethiol]", "r²SCAN+rVV10": -0.37, "rev-vdW-DF2": -0.33, "optB88-vdW": -0.54}]}, {"quantity": "the energy of the fastest reaction's top on the full layer, from the reactants, in eV"}, {"quantity": "the whole precursor's adsorption energy on the layer with one molecule missing, in eV", "methods_and_checks": ["Plane-wave PAW DFT on slabs in the DFT code. Learned potentials proposed the structures, r²SCAN+rVV10 converged them, and any other method is a single point on those. Energies have no zero-point terms. Each member has the fastest of its searched reactions, by transition-state theory at 250 °C and 10 Pa, so the sort can change along the series. A product can fall back until its by-product leaves, or until a further step uses it up, which is assumed to take a second. An H atom that splits off an arriving molecule on a metal is assumed not to return. The layer is one packing in a small periodic cell, on an ideal slab, and a missing molecule repeats in every cell. A real layer has a range of gaps, and boundaries and dirt, and can spread aside to make room. A co-reactant can also change it, as by hydrolysing a silane's remaining ligands. So these numbers don't say whether a real film grows. No barrier in a layer has been checked against a measurement. Forty cases on layers were searched again, from another seed and with twice the effort. In r²SCAN+rVV10, 76 bound states moved by 0.06 eV on average (5% of the binding), and three were lower by 0.2 to 0.9 eV. 126 reactions' tops moved by 0.15 eV (13% of their mean distance from the gas's level): 12 were lower by 0.2 to 1.3 eV, and 14 higher by 0.2 to 1.0. So the fastest rate at 250 °C moved over a hundredfold on 17 of 75 faces. Both searches share their potentials and their rules for sites, and can miss the same path. These are calculated steps on ideal slabs, and no forecast of whether or where a film grows, even where the methods agree. A rule that we built on such steps called 22 of 50 published cases of selective deposition rightly (44%), where always saying “no selectivity” gets 25."], "members": [{"member": "BuSH [butanethiol]", "r²SCAN+rVV10": -0.43, "rev-vdW-DF2": -0.41, "optB88-vdW": -0.62}]}, {"quantity": "the energy of the fastest reaction's top on the layer with one molecule missing, from the reactants, in eV"}]}